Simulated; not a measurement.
{"series": "Local modes of P_Se(-1) across hosts", "what_changes": "the host", "about": "These values are gathered from the members' own records, and the series may have further members that aren't given here. A pair of members is compared in the methods that have both. The methods disagree on it if two put it in opposite orders, each by more than any stated margin, and it's otherwise too close to tell if one is within that margin. Signs are counted likewise. A percentage is null where the mean size is within the margin. Agreement between methods doesn't show that they're right.", "quantities": [{"quantity": "the harmonic wavenumber of the highest local vibrational mode of the defect's light atoms and their neighbours, in cm⁻¹", "methods_and_checks": ["Plane-wave PAW DFT in VASP, by finite displacements, in cells of 64 to 224 sites. Each method relaxes the defect itself, on one fixed lattice. A mode counts as local only outside the host's phonon bands, so a defect with none may still vibrate faster than one whose mode lies in a gap between them. Another method's value is for the mode that is highest in r²SCAN, though it may not be that method's own highest. It's r²SCAN's value times their ratio, which may be from a smaller cell or fewer k-points. A small v is a vacancy. For modes of heavier atoms, r²SCAN passed a check against 45 measured lines in semiconductors, with none in an oxide. It found no mode for one. Its harmonic values of the rest were 2.0% off on average and 9% at worst, and its changes between defects in one host were 8% off, with the right sign in 269 of the 270 that were over 3%. HSE06 was about 2% off, and PBEsol and RPBE 3 to 4% too low."], "members": [{"member": "bulk 2H-WSe₂", "note": "In r²SCAN it lies 23% above the host's phonon bands. The light atom with the largest share is P (88%), which is nearest to W at 2.43 Å and W at 2.43 Å.", "r²SCAN": 386.0, "HSE06": 393.0, "PBEsol": 373.0, "RPBE": 375.0}, {"member": "zinc-blende ZnSe", "note": "In r²SCAN it lies 50% above the host's phonon bands. The light atom with the largest share is P (79%), which is nearest to Zn at 2.29 Å and Zn at 2.29 Å.", "r²SCAN": 372.0, "HSE06": 370.0, "PBEsol": 357.0, "RPBE": 369.0}], "agreement": {"margin": 10.0, "all methods": {"on_each_member's_sign": {"agree": 2, "disagree": 0}, "on_each_pair's_order": {"agree": 0, "disagree": 0, "too_close_to_tell": 1}}, "HSE06 against r²SCAN": {"on_each_member's_sign": {"agree": 2, "disagree": 0}, "on_each_pair's_order": {"agree": 1, "disagree": 0}, "mean_difference": 2.5, "mean_absolute_difference_as_percent_of_the_mean_size": 1.2, "mean_absolute_difference_in_changes_between_members_as_percent_of_their_mean_size": 64.3}, "PBEsol against r²SCAN": {"on_each_member's_sign": {"agree": 2, "disagree": 0}, "on_each_pair's_order": {"agree": 1, "disagree": 0}, "mean_difference": -14.0, "mean_absolute_difference_as_percent_of_the_mean_size": 3.7, "mean_absolute_difference_in_changes_between_members_as_percent_of_their_mean_size": 14.3}, "RPBE against r²SCAN": {"on_each_member's_sign": {"agree": 2, "disagree": 0}, "on_each_pair's_order": {"agree": 0, "disagree": 0, "too_close_to_tell": 1}, "mean_difference": -7.0, "mean_absolute_difference_as_percent_of_the_mean_size": 1.8, "mean_absolute_difference_in_changes_between_members_as_percent_of_their_mean_size": 57.1}}}]}